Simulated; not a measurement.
{"formula": "Ru2AlP", "space_group": "Cmcm", "property": "plasma frequency and Fermi velocity", "method": {"name": "r²SCAN", "program": "The DFT code and BoltzTraP2 26.3.1", "known_error": "In our tests on 28 metals, its plasma frequencies missed the measured ones by 13% in the median and were mostly too high, most of all in the magnets Fe and FeSn, at 1.7 and 2.6 times the measured."}, "notes": ["BoltzTraP2 interpolated the bands from 2208 irreducible k-points. The sums over the Fermi surface are at 300 K, without spin–orbit coupling. The plasma frequency is Drude's, unscreened. All electrons are taken to have one mean free path λ, which isn't calculated. Correlations that make electrons heavier are left out."], "structure": {"cell": {"a": 3.078, "b": 11.938, "c": 5.857}, "sites": [["Ru", "8f", 0, 0.1306, 0.003], ["Al", "4c", 0, 0.4966, 0.25], ["P", "4c", 0, 0.7165, 0.25]], "relaxed_in": "r²SCAN", "starting_structure": "a guess, made by putting other elements into another crystal's structure, and relaxing or resizing it with learned potentials"}, "values": {"plasma_frequency_eV": 3.67, "rms_fermi_velocity_1e5_m_per_s": 5.24, "resistivity_times_mean_free_path_1e-16_ohm_m2": 20.5, "lowest_plasma_frequency_eV": 3.42, "highest_plasma_frequency_eV": 4.07, "resistivity_times_mean_free_path_along_best_axis_1e-16_ohm_m2": 17.7, "resistivity_times_mean_free_path_along_worst_axis_1e-16_ohm_m2": 23.0}, "ground_state": {"method": "r²SCAN", "program": "dft", "energy_above_hull_meV_per_atom": 16, "magnetic_order": "none"}, "notes_on_the_results": {"notes": ["The plasma frequency is 4.07 eV along a, 3.50 along b and 3.42 along c, with a root mean square of 3.67. On their own k-mesh, these sums have 0.25 states per eV and atom at the Fermi level.", "The resistivity times λ is 17.7 × 10⁻¹⁶ Ω m² along a, 21.4 along c and 23.0 along b, with a harmonic mean of 20.5."]}, "run_times": {"this_property": ["r²SCAN single point with band energies (8 atoms, 480 k-points, bands at 133 k-points): 15 s on 4 vCPUs (AMD EPYC).", "r²SCAN single point with band energies, 7 runs (8 atoms, 480 k-points): from 8 s (bands at 352 k-points) to 13 s (bands at 1,104 k-points) on 16 vCPUs (AMD EPYC), summing to 68 s.", "BoltzTraP2, band interpolation and Boltzmann transport, 4 runs (8 atoms, 6 bands): from 6 s (133 irreducible k-points) to 38 s (2,208 irreducible k-points) on 4 vCPUs (AMD EPYC), summing to 62 s.", "Together these used 23 vCPU-minutes."]}}